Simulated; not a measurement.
{"formula": "BiSb11", "space_group": "Cm", "property": "plasma frequency and Fermi velocity", "method": {"name": "r²SCAN+rVV10", "program": "The DFT code and BoltzTraP2 26.3.1", "known_error": "In our tests on 28 metals, its plasma frequencies missed the measured ones by 13% in the median and were mostly too high, most of all in the magnets Fe and FeSn, at 1.7 and 2.6 times the measured."}, "notes": ["The sums over the Fermi surface are at 300 K, without spin–orbit coupling. The plasma frequency is Drude's, unscreened. All electrons are taken to have one mean free path λ, which isn't calculated. Correlations that make electrons heavier are left out."], "caution": "Some of these results are doubtful; see the notes after them.", "structure": {"cell": {"a": 7.526, "b": 13.021, "c": 8.026, "beta": 108.23}, "sites": [["Bi", "2a", 0, 0, 0], ["Sb", "2a", 0.2347, 0, 0.6994], ["Sb", "2a", 0.5009, 0, 0.5009], ["Sb", "2a", 0.7282, 0, 0.2048], ["Sb", "4b", 0.0011, 0.3333, 0.0056], ["Sb", "4b", 0.2316, 0.3326, 0.6983], ["Sb", "4b", 0.238, 0.1699, 0.2054], ["Sb", "4b", 0.4994, 0.3343, 0.5012]], "relaxed_in": "r²SCAN+rVV10", "starting_structure": "a guess, made by putting other elements into another crystal's structure, and relaxing or resizing it with learned potentials"}, "values": {"plasma_frequency_eV": 1.81, "rms_fermi_velocity_1e5_m_per_s": 7.32, "resistivity_times_mean_free_path_1e-16_ohm_m2": 117, "lowest_plasma_frequency_eV": 1.69, "highest_plasma_frequency_eV": 1.88, "resistivity_times_mean_free_path_along_best_axis_1e-16_ohm_m2": 113, "resistivity_times_mean_free_path_along_worst_axis_1e-16_ohm_m2": 124}, "ground_state": {"method": "r²SCAN+rVV10", "program": "dft", "energy_above_hull_meV_per_atom": 5, "magnetic_order": "none"}, "notes_on_the_results": {"notes": ["The plasma frequency is 1.88 eV along a, 1.85 along b and 1.69 normal to the ab plane, with a root mean square of 1.81. On their own k-mesh, these sums have 0.073 states per eV and atom at the Fermi level.", "The resistivity times λ is 113 × 10⁻¹⁶ Ω m² along a, 116 along b and 124 normal to the ab plane, with a harmonic mean of 117.", "These figures aren't quite converged: between the two densest k-meshes that were used, the lowest, the middle and the highest plasma frequency differ by 0.01, 0.10 and 0.10 eV, and their root mean square by 4%.", "A check of the slopes at some points suggests that the interpolation makes the plasma frequency about 4% too low."]}, "run_times": {"this_property": ["r²SCAN+rVV10 single point with band energies, 18 runs (12 atoms, 135 k-points): from 21 s (bands at 63 k-points) to 3.0 min (bands at 1,683 k-points) on 16 vCPUs (AMD EPYC), summing to 31 min.", "BoltzTraP2, band interpolation and Boltzmann transport, 4 runs (12 atoms, 6 bands): from 3 s (63 irreducible k-points) to 12 s (1,161 irreducible k-points) on 4 vCPUs (AMD EPYC), summing to 25 s.", "BoltzTraP2, band interpolation and Boltzmann transport, 2 runs (12 atoms, 6 bands): 42 s (3,588 irreducible k-points) and 5.8 min (10,098 irreducible k-points) on 32 vCPUs (AMD EPYC).", "Together these used 12 vCPU-hours."]}}